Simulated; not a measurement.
{"property": "local vibrational modes of a defect", "host": "monoclinic ZrO₂", "formula": "ZrO2", "defect": "N on a site of O paired with Ta on a site of Zr", "symbol": "N_O–Ta_Zr", "charge": "0", "space_group_of_the_host": "P2_1/c", "series": ["Local modes of N on a site of O paired with another defect, in monoclinic ZrO₂", "Local modes of N_O–Ta_Zr in monoclinic ZrO₂, by charge", "Local modes of N_O–Ta_Zr(0) across hosts"], "method": "Every value is calculated by DFT, and not measured, in the plane-wave PAW program VASP 6.6.1, and is in the meta-GGA r²SCAN unless it's under another method's name. The cell has 72 sites, on the lattice of r²SCAN in our DFT code, with one mean-value k-point, a cutoff of 500 eV and the PAW files N_GW_new, O_GW_new, Ta_sv_GW and Zr_sv_GW. Each run began with a rough one in PBEsol. The form and spin that it starts from were the lowest at this charge in HSE06, in a search of many sites, shapes and spins in our DFT code, on an earlier build, in which this charge is stable for some Fermi levels. That leaves out states whose carrier spreads into the host's bands. Such a search misses a lower form in about 4% of cases. r²SCAN relaxed that start, and moved the light atom (N#1) by ±0.02 Å along three axes. The other force constants began as the perfect supercell's in r²SCAN, with guessed springs for new bonds. Those that a local mode needs were then calculated, by further moves along it, until at least 95% of it lay along calculated moves. That analysis is by our own code. To compare methods, the screened hybrid HSE06 and the GGAs PBEsol and RPBE were each set to relax the defect in that cell, and to move one light atom there along its stiffest axis. All keep that one lattice. Each method's own would change its values. There is no dispersion term, spin–orbit coupling, temperature or zero-point expansion of the lattice.", "lab_check": "For modes of heavier atoms, r²SCAN passed a check against 45 measured lines in semiconductors, with none in an oxide. It found no mode for one. Its harmonic values of the rest were 2.0% off on average and 9% at worst, and its changes between defects in one host were 8% off, with the right sign in 269 of the 270 that were over 3%. HSE06 was about 2% off, and PBEsol and RPBE 3 to 4% too low. Over both H and heavier atoms, 45 isotope shifts were 4.6% off. Most of the measured lines were read in abstracts, reviews and tables, and no mode in a gap of the host's bands was among them.", "known_error": "In 95 defects in oxides, nitrides and other crystals with wide gaps, a cell of about twice this size changed local modes by 0.5% on average and 2.6% at most, but for one that relaxed otherwise. A 2×2×2 k-mesh changed those of about 120 defects by 0.2% on average and 3% at most. Harder PAW files at 950 eV changed 115 defects' modes by 0.5% on average and 7% at most. Moving every atom changed three defects' by at most 0.2%. A mode near a band's edge can count as local in one cell and not in another, and one can be missed if it's weakly localised, above all in a gap, or if it lies mostly on a displaced neighbour. Under 1,000 cm⁻¹ HSE06's values, which come from its forces, are now and then rough. ", "definitions": "A local mode here lies outside the perfect crystal's phonon bands (over 1% above their top, or in a gap and 2.5% clear of them), and has at least 30% of its kinetic energy on the light atoms and their neighbours. The defect's other atoms may have modes of their own, which are given apart, and only where they were calculated and lie over 2% above the bands. The point group is that of the atoms within about 3 Å of the defect, to 0.05 Å. Modes that it makes degenerate are given as one, at their mean, since the cell's shape and its k-points can split them, and can lower the point group too. Wavenumbers are harmonic unless they're called anharmonic, and are for each element's commonest isotope. Whether a mode shows in infrared absorption or Raman scattering isn't calculated. A light atom's force constants and own wavenumbers are with every other atom held, along its three principal axes, and aren't lines of a spectrum. Its quartiles are those of the wavenumbers among which its kinetic energy along that axis is shared once all atoms move. Inside the host's bands these are rough, since they rest mostly on the perfect crystal's force constants, and are no sharp lines. A small v is a vacancy.", "structure_in_r²SCAN": {"shape": "One N lies on a 4-fold site of O, with 1 Ta at 1.98 Å, 3 Zr at 2.18 to 2.28 Å and 5 O at 2.56 to 2.81 Å. One Ta lies on a 7-fold site of Zr, with 1 N at 1.98 Å and 6 O at 1.98 to 2.23 Å. Those two atoms are 1.98 Å apart.", "point_group": "C1", "atoms_Å": {"N#1": "0.000 0.000 0.000", "Ta#2": "0.585 1.369 1.308", "Zr#3": "-1.585 -1.172 0.933", "Zr#4": "-1.165 0.959 -1.669", "Zr#5": "1.022 -1.611 -1.253", "O#6": "-0.524 2.494 -0.269", "O#7": "-2.386 -0.542 -0.973", "O#8": "-0.442 -0.109 2.596"}, "largest_force_left_eV/Å": 0.007}, "electrons_in_r²SCAN": {"net_spin_μB": 0, "least_gap_within_one_spin_at_the_k_point_eV": 3.99, "energies_of_other_net_spins_above_it_unrelaxed_eV": {"2 μB": 3.96}}, "top_of_the_host's_phonon_bands_in_r²SCAN": "806 cm⁻¹, from the force constants of a perfect cell of 144 sites. Those lack the long-range field of the longest longitudinal optical waves, which may lie higher, or in a gap. Without that field a gap among the optical bands can also close, and a mode in it then isn't listed.", "local_modes": "In r²SCAN none was found about N#1, whose motion is shared among the host's own modes, or only weakly localised.", "light_atoms_in_r²SCAN": [{"atom": "N#1", "neighbours_Å": {"Ta#2": 1.981, "Zr#3": 2.18, "Zr#4": 2.25, "Zr#5": 2.282, "O#6": 2.562, "O#7": 2.633, "O#8": 2.636}, "principal_axes": [{"axis": "0.26 0.71 0.66", "force_constant_eV/Å²": 24.9, "own_wavenumber_cm⁻¹": 695, "quartiles_cm⁻¹": [590, 780, 800]}, {"axis": "0.24 0.61 -0.76", "force_constant_eV/Å²": 14.9, "own_wavenumber_cm⁻¹": 538, "quartiles_cm⁻¹": [430, 560, 590]}, {"axis": "0.94 -0.35 0.01", "force_constant_eV/Å²": 12.1, "own_wavenumber_cm⁻¹": 486, "quartiles_cm⁻¹": [400, 450, 550]}]}], "own_wavenumber_of_N#1_along_its_stiffest_axis": {"by_method_cm⁻¹": {"r²SCAN": 695, "HSE06": 695, "PBEsol": 672, "RPBE": 684}, "methods'_range_as_%_of_their_mean": 3.3}, "bonds_by_method_Å": {"N#1–Ta#2": {"r²SCAN": 1.981, "HSE06": 1.977, "PBEsol": 1.991, "RPBE": 1.991}}, "host_crystal": {"primitive_cell_Å": ["5.1534 0.0000 -0.0098", "0.0000 5.2249 0.0000", "-0.8617 0.0000 5.2606"], "supercell_matrices": {"72 sites": [[-1, 1, 1], [-1, -1, 1], [1, 0, 2]]}}, "run_times": ["r²SCAN relaxation, force constants and local modes, in VASP, in the small cell (72 atoms): 986 s on 16 vCPUs (AMD EPYC).", "HSE06 relaxation and displacements, in VASP, in the small cell (72 atoms): 1,899 s on 32 vCPUs (AMD EPYC).", "PBEsol relaxation and displacements, in VASP, in the small cell (72 atoms): 210 s on 16 vCPUs (AMD EPYC).", "RPBE relaxation and displacements, in VASP, in the small cell (72 atoms): 291 s on 16 vCPUs (Intel Xeon).", "r²SCAN single point at another spin, in VASP, in the small cell (72 atoms): 358 s on 16 vCPUs (AMD EPYC)."]}